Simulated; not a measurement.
{"formula": "YTi2Ru3", "space_group": "P4/mmm", "property": "orbital make-up of the electronic states", "method": {"name": "r²SCAN, with Löwdin's projections of the states", "program": "our DFT code", "known_error": "In our tests on 61 crystals, our DFT code and VASP agreed within 0.05 eV on a centre and 1 point on a share nine times in ten, but another choice of orbitals often changes a share by 10 to 60% of itself, and typically moves a centre by 0.1 eV, or by 0.3 for an early metal's d and 0.7 for a metal's p."}, "notes": ["Our DFT code projects the states on free atoms' orbitals, made orthogonal by Löwdin's method, and our own script averages over energy, so counts and shares are approximate.", "A shell's centre is the mean energy of the middle 80% of its filled states, over all its element's atoms, and its marks are the means around their 10% and 90% points. Its count includes its share of the bonds, so a formally empty shell has one too.", "Energies are from the Fermi level, and states are counted down to −12 eV, or −17 for Y 4d and Ti 3d. A shell may have gaps between its marks, so its centre is a mean and needn't be a level. Weight in a distant band can pull a mark far out, and the centre too.", "Densities of states are of both spins, and are converged to about 5%, except beside narrow peaks and in dips. Those at the Fermi level are averaged over about 0.1 eV, so beside a steep edge they take in its tail.", "The rest of the states lies in shells that aren't named, such as most elements' outer s, or in no orbital, as between the atoms. Most metals' empty p shells aren't projected on, so their neighbours' counts and shares take in part of that weight.", "The d shell of Y is wide enough to take in part of the neighbours' states, so its weight in the filled states and at the Fermi level can be too high."], "structure": {"cell": {"a": 3.143, "c": 9.73}, "sites": [["Y", "1a", 0, 0, 0], ["Ti", "2g", 0, 0, 0.3416], ["Ru", "1d", 0.5, 0.5, 0.5], ["Ru", "2h", 0.5, 0.5, 0.1961]], "relaxed_in": "r²SCAN", "starting_structure": "a guess, made by putting other elements into a known structure and scaling its cell"}, "values": {"filled_shells": {"Y 4d": {"electrons_per_atom": 2.2, "centre_eV": -2.15, "lower_mark_eV": -3.8, "upper_mark_eV": -0.5}, "Ti 3d": {"electrons_per_atom": 2.7, "centre_eV": -2.31, "lower_mark_eV": -3.9, "upper_mark_eV": -0.7}, "Ru 4d": {"electrons_per_atom": 7.4, "centre_eV": -2.31, "lower_mark_eV": -3.8, "upper_mark_eV": -0.9}}, "states_at_the_fermi_level_per_eV_per_atom": 0.32, "mean_states_per_eV_per_atom_in_ranges_from_the_fermi_level": {"−1.5 to 0 eV": 1.02, "−0.3 to 0 eV": 0.41, "0 to 0.3 eV": 0.28, "0 to 1.5 eV": 0.66}, "shares_at_the_fermi_level_percent": {"Ru 4d": 32, "Ti 3d": 25, "Y 4d": 14, "the rest": 29}, "states_at_the_fermi_level_per_eV_per_atom_of_its_element": {"Y 4d": 0.27, "Ti 3d": 0.24, "Ru 4d": 0.21}}, "ground_state": {"method": "r²SCAN", "program": "our DFT code", "energy_above_hull_meV_per_atom": 53, "magnetic_order": "none"}, "notes_on_the_results": {"notes": ["Within 1.5 eV of the Fermi level the density of states, per eV and atom and averaged over about 0.1 eV, is highest (1.90) at the upper end of that range. Within 1.5 eV of the Fermi level it is lowest (0.18) at +0.50 eV."]}, "run_times": {"this_property": ["Our DFT code, r²SCAN single point with density of states (6 atoms, 484 k-points, 3,087-point k-mesh for the density of states): 23 s on 4 vCPUs (AMD EPYC)."]}}